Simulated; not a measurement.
{"formula": "RaGe6N8", "space_group": "Imm2", "property": "effective masses", "method": {"name": "r²SCAN without spin–orbit coupling or phonons, as the bare bands' conductivity masses, averaged over each edge's carriers at 300 K", "program": "The DFT code and BoltzTraP2 26.3.1", "known_error": "In our tests against HSE06 with spin–orbit coupling, r²SCAN's mean masses were 8% off for the electrons of 12 semiconductors and 13% off for the holes of nine, which were mostly too light."}, "notes": ["A carrier's mass is the harmonic mean over directions.", "The distance to the next band is the least at one k-point, among the states within 0.1 eV of the edge.", "Coordinates of k are in the reciprocal axes of the conventional cell.", "The remaining notes are on the crystal's structure and ground state.", "Nearly all the compounds of Ra from which the hull is built are copies of like elements' compounds, so a missing competing phase is likelier than usual.", "The gap in r²SCAN is typically 20 to 30% too narrow, by our tests."], "caution": "Some of these results are doubtful; see the notes after them.", "values": {"electron_mass_mₑ": 0.59, "electron_masses_by_direction_mₑ": {"along a": 0.36, "along c": 0.79, "along b": 0.94}, "electron_density_of_states_mass_mₑ": 0.99, "effective_density_of_conduction_states_at_300_K_per_cm3": 2.5e+19, "conduction_bottom_at": "near k = (0, 0.48, 0)", "distance_to_the_next_conduction_band_eV": 0.34, "hole_mass_mₑ": 1.8, "hole_masses_by_direction_mₑ": {"along a": 0.78, "along b": 4.6, "along c": 6.1}, "hole_density_of_states_mass_mₑ": 4.4, "effective_density_of_valence_states_at_300_K_per_cm3": 2.3e+20, "valence_top_at": "zone-boundary point k = (0.5, 0.5, 0)", "distance_to_the_next_valence_band_eV": 0.15}, "structure": {"cell": {"a": 8.365, "b": 9.813, "c": 5.121}, "sites": [["Ra", "2a", 0, 0, 0], ["Ge", "4d", 0, 0.3742, 0.4685], ["Ge", "8e", 0.2026, 0.3404, 0.9761], ["N", "4c", 0.2048, 0, 0.5495], ["N", "4d", 0, 0.3122, 0.127], ["N", "8e", 0.1833, 0.3037, 0.621]], "relaxed_in": "r²SCAN", "starting_structure": "a guess, made by putting other elements into another crystal's structure, with its cell estimated from like compounds, by learned potentials and a fit to DFT's volumes"}, "ground_state": {"method": "r²SCAN", "program": "dft", "energy_above_hull_meV_per_atom": 0, "magnetic_order": "none"}, "notes_on_the_results": {"notes": ["HSE06 puts the conduction bottom near k = (0, 1, 0.22), so the electrons' masses may differ from these."]}, "run_times": {"this_property": ["r²SCAN single point with band energies, 2 runs (15 atoms, 45 k-points): 33 s (bands at 1 k-point) and 55 s (bands at 54 k-points) on 4 vCPUs (Intel Xeon).", "r²SCAN single point with band energies, 5 runs (15 atoms, 45 k-points): from 25 s (bands at 281 k-points) to 90 s (bands at 320 k-points) on 16 vCPUs, summing to 4.2 min.", "BoltzTraP2, band interpolation and Boltzmann transport (15 atoms, 5 bands, 681 irreducible k-points): 30 s on 4 vCPUs (Intel Xeon).", "Together these used 75 vCPU-minutes."]}}